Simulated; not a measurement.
{"what": "One F atom of 5 eV hits a monolayer of MoS₂, along the normal, as an ion from a plasma would", "aimed_at": "a point 0.1 Å from the highest Mo atom", "series": "Other records change one of the energy, the projectile, the angle, the aim and the surface.", "method": "Born–Oppenheimer dynamics on r²SCAN forces from plane-wave PAW DFT in VASP, at a cutoff of 400 eV, with the PAW files S_GW, Mo_sv_GW and F_GW_new, the Γ point, Gaussian smearing of 0.08 eV and no dipole correction. Our script moved the atoms by velocity Verlet, with a varying time step. The slab was relaxed in r²SCAN, to forces of 0.01 eV/Å, and starts at rest, with no thermal or zero-point motion. The F arrives as a neutral atom with 5 eV far from the surface, and stands for an ion that has been neutralised on its way in. It starts spin-polarised, and the total spin is free to change. Atoms over 7.1 Å to the side of the first contact have a weak friction, which takes up what would have spread sideways, unless the projectile has touched them or they're off their sites. Spin-polarised states are tried as atoms come loose. They're also tried every 70 steps while a bond is broken. From 603 fs on, up to 32 more trials come every four steps while a recoil of B, C, N, O, S, Se, Mo or W that has been torn from its bonds has no moment, or has come back with a high spin (when a lower one is tried), and up to 20 of them every ten steps while a bond is broken and there's no spin. A torn recoil counts as loose. If a trial's state is lower, and the atom or group that gains the moment is loose, that gets the difference back as motion, having been pulled back by too high a state. Otherwise the difference is lost. Whatever comes clear of the slab is taken out of the cell, and its energy is corrected for the rest of its way by calculating it and the slab apart. The run ends 60 fs after the last atom had 1 eV or was on its way out, or at a limit of time or steps. It goes on for up to 510 fs after the hardest collision while a halogen, or a projectile heavier than He, is driven in and most of the energy is potential, since it may then rebound. If a bond has changed, or the slab has gained or lost an atom, it's then relaxed with its back held, which is a sudden quench.", "surface": "The sheet has the bulk crystal's lattice, and hangs free. For this impact it was repeated sideways, to 2.25 times the area. The cell is Mo₃₆S₇₂, over 314 Å², and 3.1 Å thick.", "known_errors": "This is one trajectory, and no yield or mean. The first collision changes smoothly with the aim and the energy, but what leaves and what damage stays can change wholly with a shift of a few tenths of an Å, as a real surface's vibrations would bring. The surface is undamaged, where one under a plasma is soon disordered. The electrons stay in their ground state, so an ion's neutralisation energy and any heating of the electrons are left out. Along the part of its path that lies no more than 1 Å outside the slab, Lindhard and Scharff's formula puts the projectile's loss to them at 0.2 eV (5% of its energy), which is only a rough guide for so slow an atom. The usual cells' sizes and frictions were tested with the learned potential NEP89 and a ZBL repulsion, on 780 impacts of Ar at 25 to 75 eV on 13 surfaces, against cells of about 800 to 1,500 atoms, which for the amorphous ones were wider but no deeper. The projectile's fate was the same in 97%, and the energy that it kept differed by a mean 0.4% of the impact's. Where either cell lost an atom off its top, both lost as many in about 70%. The counts of broken bonds differed by 28% of their mean. The sheet has no substrate, which would stiffen it, and could catch or send back what passes through. This sort of impact hasn't been checked against measurements.", "depths": "Depths count down from the host's top, which is the highest atom of its own elements in the slab at rest, outside any loose molecule, and are negative above that. Bonds are judged by distance.", "first_atoms_near_the_line_of_flight_in_r²SCAN": [{"atom": "S", "depth_Å": 0.0, "off_the_line_by_Å": 1.77, "bonded_to": "3 Mo", "its_shortest_bond_Å": 2.4, "Bader_charge_e": -0.65}, {"atom": "S", "depth_Å": 0.0, "off_the_line_by_Å": 1.8, "bonded_to": "3 Mo", "its_shortest_bond_Å": 2.4, "Bader_charge_e": -0.65}, {"atom": "S", "depth_Å": 0.0, "off_the_line_by_Å": 1.93, "bonded_to": "3 Mo", "its_shortest_bond_Å": 2.4, "Bader_charge_e": -0.65}, {"atom": "Mo", "depth_Å": 1.56, "off_the_line_by_Å": 0.1, "bonded_to": "6 S", "its_shortest_bond_Å": 2.4, "Bader_charge_e": 1.29}], "outcome_in_r²SCAN": "The F stays, and once relaxed lies 1.8 Å above the host's top, bonded to 1 S (1.87 Å). Nothing leaves within 678 fs. Once relaxed, the slab's remaining atoms are within 0.1 Å of their places, and no bond between them is broken or new.", "the_trajectory_in_r²SCAN": {"fs": 678, "steps": 229, "the_projectile's_greatest_depth_Å": -0.28, "its_closest_approaches_Å": {"Mo": 1.91, "S": 1.41}, "greatest_kinetic_energy_of_one_of_the_slab's_atoms_eV": {"S": {"in_the_trajectory": 2.15, "from_a_head-on_collision_of_two_free_atoms": 4.67}, "Mo": {"in_the_trajectory": 0.36, "from_a_head-on_collision_of_two_free_atoms": 2.76}}, "where_the_energy_is_at_the_end_eV": {"the_motion_of_all_that_left": 0.0, "the_motion_of_all_that_stayed": 2.29, "potential_energy": 1.22, "taken_up_by_friction": 1.4, "lost_by_the_total's_error": 0.09}, "some_steps": {"columns": ["fs", "the projectile's depth, Å", "its kinetic energy, eV", "its nearest atom, Å", "the slab's kinetic energy, eV", "the potential energy, eV"], "rows": [[1.2, -2.76, 5.47, "S 3.28", 0.0, -0.47], [9.6, -2.13, 5.55, "S 2.77", 0.0, -0.57], [18.1, -1.5, 5.29, "S 2.31", 0.0, -0.34], [27.3, -0.88, 3.37, "S 1.93", 0.08, 1.53], [48.3, -0.28, 0.11, "S 1.90", 2.33, 2.53], [81.0, -0.75, 0.37, "S 2.15", 1.85, 2.76], [106.8, -0.95, 0.32, "S 1.41", 1.73, 2.95], [251.5, -1.77, 0.09, "S 2.08", 2.16, 2.56], [390.4, -2.28, 0.48, "S 2.26", 2.53, 1.46], [517.7, -1.71, 0.8, "S 1.67", 1.93, 1.38], [661.4, -1.65, 0.25, "S 1.78", 2.48, 0.84]]}}, "the_hardest_collision": {"about": "The step with the greatest force on the projectile, before anything had left. Its potential energy counts from the slab at rest and the projectile far away, and is a single point in each method on r²SCAN's structures.", "fs": 106.8, "depth_Å": -0.95, "nearest_atom": "S", "distance_Å": 1.41, "r²SCAN_force_eV_per_Å": 10.6, "the_projectile's_kinetic_energy_eV": 0.32, "potential_energy_eV": {"r²SCAN": 2.95, "r²SCAN+rVV10": 2.88, "PBEsol": 2.36, "RPBE": 3.03}, "the_methods'_spread": "0.67 eV, which is 13% of the impact's energy"}, "afterwards": {"about": "The slab was relaxed in r²SCAN to forces of 0.04 eV/Å, which can leave a few tenths of an eV of strain. The lasting energy is that of this slab over the untouched slab's and the free projectile's. The other methods' are single points on r²SCAN's structures. One k-point couples the damage to its periodic images, so each method's value includes +0.00 eV, by which a shifted 2×2 mesh changes r²SCAN's on the same structures. Places are given less the layer's own drift and ripples.", "lasting_energy_eV (negative is downhill)": {"r²SCAN": -1.29, "r²SCAN+rVV10": -1.36, "PBEsol": -1.88, "RPBE": -1.32}, "methods_on_its_sign": "they agree", "net_moment_before_and_after_μB": [0.0, 1.0], "the_projectile's_place": "4.49 -1.31 1.79"}, "starting_structure": {"about": "36 atoms at and beneath the first contact, relaxed in r²SCAN. All places are in Cartesian Å, with x and y from the aim, and z from the host's top. The line of flight crosses x = y = 0 at z = -1.56.", "cell": [[-19.039, 0.0, 0.0], [-9.52, -16.488, 0.0], [0.0, 0.0, 17.1]], "r²SCAN_gap_on_these_k-points_eV": 1.78, "atoms": ["S 1.49 -0.95 0.00", "S -0.09 1.80 0.00", "S -1.68 -0.95 0.00", "S 3.08 1.80 0.00", "S -0.09 -3.70 0.00", "S -3.27 1.80 0.00", "S 4.67 -0.95 0.00", "S 1.49 4.55 0.00", "S 3.08 -3.70 0.00", "S -1.68 4.55 0.00", "S -3.27 -3.70 0.00", "S -4.85 -0.95 0.00", "Mo -0.09 -0.03 -1.56", "Mo 3.08 -0.03 -1.56", "Mo 1.49 2.71 -1.56", "Mo 1.49 -2.78 -1.56", "Mo -1.68 2.71 -1.56", "Mo -1.68 -2.78 -1.56", "Mo -3.27 -0.03 -1.56", "Mo 4.67 2.71 -1.56", "Mo 4.67 -2.78 -1.56", "Mo -0.09 5.46 -1.56", "Mo -0.09 -5.53 -1.56", "Mo -4.85 2.71 -1.56", "S 1.49 -0.95 -3.11", "S -0.09 1.80 -3.11", "S -1.68 -0.95 -3.11", "S 3.08 1.80 -3.11", "S -0.09 -3.70 -3.11", "S -3.27 1.80 -3.11", "S 4.67 -0.95 -3.11", "S 1.49 4.55 -3.11", "S 3.08 -3.70 -3.11", "S -1.68 4.55 -3.11", "S -3.27 -3.70 -3.11", "S -4.85 -0.95 -3.11"]}, "run_times": ["r²SCAN relaxation in VASP (108 atoms): 1,553 s on 32 vCPUs (AMD EPYC).", "single points of a free atom or molecule in VASP, in several spin states (r²SCAN) (1 atoms): 80 s on 16 vCPUs (AMD EPYC).", "a leg of a r²SCAN trajectory in VASP, 12 runs (109 atoms): 3,233 to 11,060 s each on 32 vCPUs (AMD EPYC, Intel Xeon).", "single points in VASP (r²SCAN, r²SCAN+rVV10, PBEsol, RPBE), 3 runs (108 to 109 atoms): 1,058 to 1,476 s each on 32 vCPUs (AMD EPYC, Intel Xeon).", "single points of a free atom or molecule in VASP, in several spin states (r²SCAN, r²SCAN+rVV10, PBEsol, RPBE) (1 atoms): 267 s on 16 vCPUs (AMD EPYC).", "r²SCAN relaxation in VASP, after an impact (109 atoms): 3,488 s on 32 vCPUs (AMD EPYC).", "single point in VASP (r²SCAN), 2 runs (108 to 109 atoms): 1,267 to 2,433 s each on 32 vCPUs (AMD EPYC).", "r²SCAN single point in VASP, with Bader's charges by critic2 (108 atoms): 309 s on 32 vCPUs (AMD EPYC)."]}